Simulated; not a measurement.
{"title": "Ordered monolayers of R–COOH (R = butyl) on bare hexagonal La₂O₃(0001)", "method": "Plane-wave PAW DFT in VASP 6.6.1, at 0 K with no vibrations. rev-vdW-DF2 relaxed the structures, and r²SCAN+rVV10, optB88-vdW and BEEF-vdW are single points on those. The three vdW-DFs use VASP's recommended PAW datasets at 500 eV, and r²SCAN+rVV10 harder ones at 600 eV. The single points have real-space projectors, a dipole correction and on a metal a finer mesh of k-points than the relaxations. Smearing is Gaussian, of 0.15 eV on a metal and otherwise 0.03, and energies are extrapolated to none. At each density, rigid molecules with extended chains were packed from random starts, the learned potential PET-MAD-S with D3 relaxed and varied the best of those, and DFT relaxed the lowest few. The free molecule is the lowest of up to four conformers, with its chain extended. A second search on the potential began from the lowest arrangements of the heads and their protons that it had found with ethyl tails.", "known_errors": "This kind of calculation missed our marks against measured monolayers, each of which was compared at its measured density, or else at the one with the lowest energy per molecule. For 33 layers the change of work function was off by 0.5 to 0.6 eV (69 to 87%, by the functional), mostly too negative, which is about as poor as guessing one value. Only 8 of those were measured from a clean face, and there rev-vdW-DF2 was off by 0.4 eV (56%). The tilts of 22 were off by 23° (109%), mostly too large. The thicknesses of 13 were off by 18%, and the densities of 18 by 19%, both mostly too small. The energies are unchecked. A second, harder search of 55 random layers found a packing over 0.1 eV lower for 3 of them, by up to 0.3 eV (16%). It moved their changes of work function, which depend strongly on the packing, by about 0.14 eV (12%) on average, and by up to 1.6 eV. Finer k-points moved 16 layers' energies by at most 0.02 eV (0.3% on average). The layer is a perfect crystal with at most three molecules in its cell, on a flat face. So small a cell can space the heads unevenly, which overstates a layer's crowding. A real layer has disordered chains, domains and pinholes, and may rebuild the face, as thiolates do on Cu, Ag and Au by binding adatoms. The search started from the stated form of the head, with acidic protons free to move, so another form may be lower. No barrier to forming the layer, or to its falling apart, was calculated. The energies leave out the entropy that a gas loses on binding, and any solvent, so they don't by themselves say which density forms. ", "face": {"name": "bare hexagonal La₂O₃(0001)", "made": "The slab was cut from the bulk crystal, with 2 layers of five planes, of which the lowest is held. Its back is bare and relaxed. It keeps the lattice constants of r²SCAN+rVV10, and was relaxed again in each layer's own cell."}, "molecule": {"formula": "C₅H₁₀O₂", "smiles": "OC(=O)CCCC", "R": "butyl"}, "equation": "R–COOH → RCOO* + H*", "notation": "* marks what is on the face, and a negative energy is downhill from the clean face and the gas. The H* is on one of the face's anions. A tilt is from the face's normal, and the thickness runs from the clean face's highest atom to each molecule's highest, both other than H, and is averaged over the cell's molecules. The change of work function is that of the vacuum level over the face, against that under the slab. It leaves out band bending.", "layers": [{"molecules_per_nm²": 4.99, "area_per_molecule_Å²": 20.0, "molecules_in_the_cell": 2, "k_points": "3×3", "energy_of_the_equation_per_molecule_eV": {"rev-vdW-DF2": -2.04, "r²SCAN+rVV10": -2.31, "optB88-vdW": -2.29, "BEEF-vdW": -1.53}, "energy_per_area_in_rev-vdW-DF2_eV_per_nm²": -10.2, "change_of_work_function_eV": {"rev-vdW-DF2": -0.39, "r²SCAN+rVV10": -0.3, "optB88-vdW": -0.37, "BEEF-vdW": -0.27}, "tilt_of_each_tail_degrees": [64, 6], "thickness_Å": 6.2, "gauche_bonds_within_the_cell's_tails": 0, "each_molecule's_bonds_to_the_face_Å": ["O–La 2.51, O–La 2.56, O–La 2.69, O–La 2.88", "O–La 2.65, O–La 2.65, O–La 2.67, O–La 2.97"], "packings_relaxed_with_the_potential": 437, "DFT's_other_packings_above_it_eV_per_molecule": [0.06, 0.1, 0.28], "notes_on_the_results": {"doubts": ["One of the face's O has moved by 1.1 Å under the layer, and the values include that change of the face."]}}, {"molecules_per_nm²": 3.74, "area_per_molecule_Å²": 26.7, "molecules_in_the_cell": 2, "k_points": "3×3", "energy_of_the_equation_per_molecule_eV": {"rev-vdW-DF2": -2.15, "r²SCAN+rVV10": -2.42, "optB88-vdW": -2.41, "BEEF-vdW": -1.77}, "energy_per_area_in_rev-vdW-DF2_eV_per_nm²": -8.0, "change_of_work_function_eV": {"rev-vdW-DF2": -0.94, "r²SCAN+rVV10": -0.9, "optB88-vdW": -0.93, "BEEF-vdW": -0.83}, "tilt_of_each_tail_degrees": [64, 64], "thickness_Å": 4.8, "gauche_bonds_within_the_cell's_tails": 0, "each_molecule's_bonds_to_the_face_Å": ["O–La 2.64, O–La 2.70, O–La 2.85, O–La 3.20", "O–La 2.61, O–La 2.73, O–La 2.74"], "packings_relaxed_with_the_potential": 451, "DFT's_other_packings_above_it_eV_per_molecule": [0.0, 0.0], "notes_on_the_results": {"doubts": ["One of the face's O has moved by 1.1 Å under the layer, and the values include that change of the face."]}}, {"molecules_per_nm²": 2.99, "area_per_molecule_Å²": 33.4, "molecules_in_the_cell": 2, "k_points": "2×3", "energy_of_the_equation_per_molecule_eV": {"rev-vdW-DF2": -2.06, "r²SCAN+rVV10": -2.31, "optB88-vdW": -2.32, "BEEF-vdW": -1.8}, "energy_per_area_in_rev-vdW-DF2_eV_per_nm²": -6.2, "change_of_work_function_eV": {"rev-vdW-DF2": -0.91, "r²SCAN+rVV10": -0.87, "optB88-vdW": -0.91, "BEEF-vdW": -0.82}, "tilt_of_each_tail_degrees": [70, 67], "thickness_Å": 4.6, "gauche_bonds_within_the_cell's_tails": 0, "each_molecule's_bonds_to_the_face_Å": ["O–La 2.63, O–La 2.65, O–La 2.90, O–La 2.96", "O–La 2.71, O–La 2.77, O–La 2.79, O–La 2.80"], "packings_relaxed_with_the_potential": 388, "DFT's_other_packings_above_it_eV_per_molecule": [0.04, 0.05, 0.07], "notes_on_the_results": {"doubts": ["One of the face's O has moved by 1.1 Å under the layer, and the values include that change of the face."]}}], "between_the_densities": {"molecules_per_nm²_with_the_lowest_energy_per_molecule": {"rev-vdW-DF2": 3.74, "r²SCAN+rVV10": 3.74, "optB88-vdW": 3.74, "BEEF-vdW": 2.99}, "one_density_is_within_0.05_eV_of_the_lowest_in_every_method": true, "energy_of_each_added_molecule_eV": {"from 2.99 to 3.74 per nm²": {"rev-vdW-DF2": -2.5, "r²SCAN+rVV10": -2.9, "optB88-vdW": -2.8, "BEEF-vdW": -1.6}, "from 3.74 to 4.99 per nm²": {"rev-vdW-DF2": -1.7, "r²SCAN+rVV10": -2.0, "optB88-vdW": -1.9, "BEEF-vdW": -0.8}}, "note": "An added molecule's energy is a small difference between two layers, which magnifies their errors several times."}, "structure_of_one_layer": {"molecules_per_nm²": 4.99, "cell_Å": [[-5.893, -3.402, 0.0], [0.0, -6.805, 0.0], [0.0, 0.0, 36.0]], "atoms_Å": ["O -1.97 -5.67 1.00 held", "La -3.93 -4.54 1.60 held", "O -3.93 -6.80 3.11 held", "La -1.97 -5.67 4.59 held", "O -3.93 -4.54 5.24 held", "O -1.96 -5.61 7.04", "La -3.93 -4.52 7.72", "O -3.54 -6.72 9.03", "La -1.89 -5.52 10.71", "O -4.06 -4.81 11.00", "O -0.00 -2.27 1.00 held", "La -1.97 -1.14 1.60 held", "O -1.97 -3.40 3.11 held", "La -0.00 -2.27 4.59 held", "O -1.97 -1.14 5.24 held", "O 0.04 -2.32 7.07", "La -1.95 -1.17 7.69", "O -2.25 -3.17 9.34", "La -0.30 -2.13 10.92", "O -2.43 -0.92 11.68", "O -3.93 -2.27 1.00 held", "La -0.00 -4.54 1.60 held", "O -0.00 -6.80 3.11 held", "La -3.93 -2.27 4.59 held", "O -0.00 -4.54 5.24 held", "O -4.00 -2.28 7.04", "La -0.01 -4.56 7.72", "O -0.32 -0.20 9.35", "La -4.06 -2.54 10.98", "O 0.25 -4.32 10.26", "O -5.94 -6.20 13.38", "C -7.06 -6.79 13.49", "O -7.76 -7.10 12.45", "C -7.62 -7.11 14.85", "C -8.54 -8.32 14.87", "C -8.78 -8.84 16.29", "C -9.60 -10.12 16.31", "H -8.18 -6.20 15.16", "H -6.78 -7.21 15.55", "H -9.49 -8.08 14.38", "H -8.11 -9.12 14.25", "H -7.80 -9.01 16.78", "H -9.26 -8.06 16.89", "H -9.80 -10.47 17.34", "H -10.56 -9.98 15.80", "H -9.09 -10.94 15.78", "O -6.11 -9.87 12.57", "C -5.39 -9.70 13.65", "O -4.31 -9.07 13.61", "C -5.86 -10.38 14.92", "C -5.36 -9.79 16.24", "C -5.81 -10.61 17.45", "C -5.33 -10.00 18.77", "H -5.53 -11.43 14.82", "H -6.96 -10.45 14.91", "H -4.26 -9.72 16.21", "H -5.72 -8.76 16.35", "H -6.91 -10.71 17.46", "H -5.43 -11.65 17.36", "H -5.65 -10.60 19.63", "H -4.23 -9.92 18.79", "H -5.74 -8.98 18.89", "H -2.44 -0.84 12.65", "H 1.62 -3.58 9.66"]}, "run_times": ["rev-vdW-DF2 relaxation of a molecule in VASP, with the learned potential PET-MAD-S choosing the steps, 2 runs (17 atoms): 191 to 204 s each on 32 vCPUs (AMD EPYC).", "single points of a molecule in VASP, in rev-vdW-DF2, optB88-vdW, BEEF-vdW (17 atoms): 233 s on 32 vCPUs (AMD EPYC).", "single points of a molecule in VASP, in r²SCAN+rVV10 (17 atoms): 247 s on 32 vCPUs (Intel Xeon).", "search over packings with the learned potential PET-MAD-S and D3, 21 runs (52 to 84 atoms): 337 to 1,124 s each on 32 vCPUs (AMD EPYC, Intel Xeon).", "rev-vdW-DF2 relaxation in VASP, with the learned potential PET-MAD-S choosing the steps, 11 runs (64 to 84 atoms): 530 to 1,792 s each on 32 vCPUs (AMD EPYC, Intel Xeon).", "rev-vdW-DF2 relaxation in VASP, with the learned potential PET-MAD-S choosing the steps, 7 runs (30 to 50 atoms): 453 to 3,134 s each on 16 vCPUs (AMD EPYC, Intel Xeon).", "single points in VASP, in rev-vdW-DF2, optB88-vdW, BEEF-vdW, 3 runs (64 to 84 atoms): 801 to 1,969 s each on 32 vCPUs (AMD EPYC, Intel Xeon).", "single points in VASP, in r²SCAN+rVV10, 6 runs (30 to 84 atoms): 914 to 2,449 s each on 32 vCPUs (AMD EPYC, Intel Xeon).", "single points in VASP, in rev-vdW-DF2, with spin, 3 runs (64 to 84 atoms): 561 to 1,659 s each on 32 vCPUs (AMD EPYC).", "single points in VASP, in rev-vdW-DF2, optB88-vdW, BEEF-vdW, 3 runs (30 to 50 atoms): 2,263 to 2,767 s each on 16 vCPUs (AMD EPYC)."]}